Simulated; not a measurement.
{"material": "amorphous Si₅₅Y₄₅ oxynitride with 12% N", "family": "silicate, aluminate and oxynitride glasses", "design": {"Al": 0, "Mg": 0, "Sr": 0, "La": 0, "Y": 45, "Sc": 0, "Ta": 0, "Ti": 0, "nitrogen": 12}, "nominal_atomic_percent": {"Si": 20.56, "Y": 16.82, "O": 55.1, "N": 7.51}, "method": "One small cell of this glass, which a learned potential quenched from the melt. r²SCAN in the DFT code relaxed the atoms without spin, in a cell whose volume the potential had set, and HSE06 was run on the result. A gap lies between a cell's highest filled and lowest empty levels at Γ, so tail and defect states count. The formation energy is from the elements' crystals and O₂ and N₂ molecules, with no correction. The quench is many orders of magnitude faster than any real melt's, and the glass has no hydrogen or pores, so a deposited film may be denser or lighter. This composition may crystallise, unmix or lose nitrogen when it is really melted.", "check_against_measurements": "None of these values has been checked against measurements.", "atoms_in_the_cell": {"N": 6, "O": 46, "Si": 17, "Y": 14}, "shows_crystalline_order": false, "formation_energy_ev_per_atom": -3.079, "r2scan_gap_ev": 3.829, "hse06_gap_ev": 4.785, "relaxation": {"converged": true, "steps": 7, "energy_change_ev": -0.127, "largest_force_left_ev_per_angstrom": 0.042}, "structure_from_the_learned_potential": {"cubic_cell_side_angstrom": 10.351, "positions_angstrom": {"N": [[2.403, 0.934, 1.572], [1.737, 3.098, 0.028], [0.592, 10.14, 7.355], [0.31, 0.573, 10.176], [4.493, 7.705, 5.435], [3.041, 5.832, 9.839]], "O": [[4.286, 8.643, 7.984], [2.642, 3.388, 2.557], [1.119, 9.061, 1.782], [2.444, 9.141, 9.923], [4.919, 9.534, 0.096], [5.381, 4.13, 8.954], [4.358, 2.884, 0.686], [6.44, 9.42, 6.627], [9.346, 6.587, 1.208], [4.255, 0.147, 5.944], [4.63, 4.752, 3.486], [7.523, 5.829, 2.981], [7.428, 3.424, 7.404], [5.202, 7.785, 2.306], [9.219, 2.923, 10.195], [0.518, 5.255, 9.417], [0.052, 2.547, 7.26], [9.168, 7.913, 3.58], [8.467, 10.268, 8.834], [1.361, 9.126, 4.879], [7.293, 9.107, 0.997], [8.735, 0.716, 6.142], [9.966, 5.215, 3.236], [2.726, 6.749, 2.127], [8.701, 0.276, 3.492], [3.635, 0.774, 8.615], [6.547, 4.224, 0.834], [0.826, 1.529, 5.147], [4.026, 2.285, 4.539], [5.995, 7.108, 10.343], [8.422, 6.318, 8.145], [5.349, 5.105, 6.535], [4.325, 10.196, 3.375], [10.174, 8.403, 9.48], [10.177, 2.152, 1.967], [8.508, 2.929, 4.18], [2.405, 4.171, 5.071], [2.525, 4.105, 7.892], [6.533, 1.831, 9.729], [1.86, 7.549, 7.035], [7.618, 6.946, 5.704], [7.198, 1.952, 2.226], [6.434, 1.077, 4.642], [9.738, 5.27, 6.258], [9.724, 8.025, 6.396], [5.147, 2.447, 6.999]], "Si": [[4.78, 0.839, 4.506], [10.088, 9.909, 8.878], [5.854, 3.85, 7.41], [2.018, 4.544, 9.405], [0.281, 2.249, 0.385], [3.852, 9.672, 9.22], [5.797, 8.437, 0.942], [7.737, 1.583, 3.722], [0.934, 8.669, 6.398], [1.662, 10.133, 0.659], [5.762, 3.174, 10.239], [2.857, 2.484, 1.203], [10.27, 1.137, 6.475], [9.025, 6.519, 2.843], [3.452, 3.726, 3.926], [8.892, 6.599, 6.612], [4.875, 8.986, 6.429]], "Y": [[5.914, 6.153, 4.613], [8.124, 9.102, 5.075], [1.275, 7.04, 0.494], [3.512, 6.282, 7.496], [8.2, 7.468, 9.956], [0.608, 0.333, 3.285], [4.519, 5.737, 1.218], [8.371, 3.91, 2.024], [9.33, 4.163, 8.271], [8.036, 0.761, 0.594], [3.254, 8.296, 3.535], [2.995, 2.113, 7.008], [0.211, 3.867, 4.827], [6.962, 1.101, 7.491]]}}, "structure_relaxed_by_dft": {"cubic_cell_side_angstrom": 10.351, "positions_angstrom": {"N": [[2.414, 0.939, 1.616], [1.736, 3.115, 0.067], [0.623, 10.138, 7.373], [0.336, 0.572, 10.215], [4.526, 7.699, 5.396], [3.031, 5.828, 9.834]], "O": [[4.24, 8.684, 7.944], [2.616, 3.409, 2.571], [1.158, 9.055, 1.799], [2.456, 9.142, 9.942], [4.934, 9.581, 0.007], [5.339, 4.085, 8.961], [4.374, 2.908, 0.74], [6.435, 9.423, 6.645], [9.324, 6.54, 1.213], [4.235, 0.127, 5.895], [4.619, 4.738, 3.498], [7.497, 5.852, 2.986], [7.413, 3.424, 7.414], [5.118, 7.815, 2.19], [9.233, 2.905, 10.198], [0.513, 5.24, 9.424], [0.024, 2.522, 7.293], [9.157, 7.945, 3.542], [8.509, 0.005, 8.832], [1.35, 9.122, 4.881], [7.279, 9.096, 0.965], [8.761, 0.68, 6.129], [9.952, 5.242, 3.269], [2.695, 6.718, 2.144], [8.696, 0.293, 3.475], [3.542, 0.816, 8.622], [6.582, 4.238, 0.79], [0.826, 1.536, 5.156], [4.048, 2.252, 4.488], [5.986, 7.125, 10.28], [8.424, 6.303, 8.136], [5.316, 5.088, 6.579], [4.47, 10.171, 3.325], [10.149, 8.419, 9.48], [10.169, 2.16, 1.999], [8.511, 2.945, 4.193], [2.427, 4.09, 5.103], [2.514, 4.085, 7.913], [6.524, 1.82, 9.746], [1.846, 7.532, 7.041], [7.646, 6.916, 5.683], [7.192, 1.991, 2.24], [6.463, 1.082, 4.66], [9.786, 5.279, 6.285], [9.716, 8.039, 6.393], [5.16, 2.426, 6.982]], "Si": [[4.817, 0.818, 4.477], [10.108, 9.933, 8.901], [5.838, 3.827, 7.432], [2.004, 4.535, 9.42], [0.289, 2.252, 0.416], [3.817, 9.71, 9.181], [5.774, 8.457, 0.856], [7.742, 1.604, 3.723], [0.942, 8.669, 6.402], [1.685, 10.136, 0.684], [5.76, 3.168, 10.255], [2.863, 2.496, 1.224], [10.286, 1.125, 6.484], [8.997, 6.529, 2.855], [3.459, 3.699, 3.926], [8.913, 6.598, 6.615], [4.871, 8.985, 6.406]], "Y": [[5.919, 6.079, 4.668], [8.1, 9.083, 5.052], [1.285, 7.029, 0.512], [3.495, 6.262, 7.534], [8.198, 7.446, 9.963], [0.604, 0.339, 3.283], [4.493, 5.767, 1.224], [8.372, 3.923, 2.021], [9.324, 4.164, 8.291], [8.036, 0.762, 0.623], [3.268, 8.316, 3.496], [3.004, 2.127, 6.962], [0.211, 3.888, 4.828], [7.006, 1.101, 7.492]]}}, "run_times": ["a learned potential's quench at 7 K/ps in LAMMPS, 4 melts to a run, 4 runs (396 to 401 atoms): 3,582 to 3,708 s each on 4 vCPUs (AMD EPYC).", "a learned potential's quench of 6 small cells in LAMMPS (80 atoms): 224 s on 4 vCPUs (AMD EPYC).", "r²SCAN relaxation, 6 runs (80 to 83 atoms): 24 to 101 s each on 16 vCPUs (AMD EPYC, Intel Xeon).", "r²SCAN single point, 6 runs (80 to 83 atoms): 5 to 14 s each on 16 vCPUs (AMD EPYC, Intel Xeon).", "HSE06 single point, 6 runs (80 to 83 atoms): 19 to 41 s each on 16 vCPUs (AMD EPYC, Intel Xeon)."]}